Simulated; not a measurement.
{"material": "I4/mcm Mo₅Si₃(101) on P4/ncc Sr₃SiO₅(110)", "family": "metals on semiconductors and insulators", "design": {"substrate": "Sr3SiO5", "film": "Mo5Si3", "fit": 1}, "method": "One abrupt interface between two stoichiometric slabs in vacuum, at 0 K, with the film strained to the substrate. Indices are on the axes of each space group's standard setting. Each crystal was relaxed beforehand in r²SCAN+rVV10 in VASP. The learned potential PET-MAD ranked its faces and endings, and with D3 chose the arrangement, and but for magnetic metals and some other magnets set the film's thinning and inner displacements and each slab's far face, which DFT holds as they are. r²SCAN+rVV10 in our DFT code (PAW, 480 eV, dipole correction) relaxed up to 6 Å on each side of the interface, and the same atoms of each slab alone, for up to three pairs of endings. The values are those of the pair with the highest work of separation less the cost of its two cuts, which is the potential's less what the bare slabs gain in DFT. Band edges are those of the unstrained bulk crystals in HSE06, plus any spin–orbit shift from r²SCAN in VASP, lined up by the atoms' potentials in each slab's middle, and followed to the interface along any field there.", "check_against_measurements": {"summary": "The barriers were compared with published measurements on 249 pairs, whatever face was measured and with a pair's two barriers related by its measured gap, and were 0.45 eV off for electrons and 0.53 for holes (root mean square), with the largest misses on wide gaps. Their differences between two substrates under one metal beat predicting none, though for electrons only narrowly without the gaps of over 5 eV, but those between two metals on one substrate didn't: they were 0.44 eV off against 0.38, though 70% of those measured at 0.2 eV or more had the right sign. The works were compared with those of 62 pairs, mostly from liquid drops on ceramics or glass and then raised by 28% (the median by which the solid metals' calculated surface energies exceed their liquids' measured surface tensions), and were 0.76 J/m² too high on average, most of all on nitrides, SiC and diamond, and their differences were worse than predicting none (1.04 against 0.54 J/m²). The dipole is unchecked. Where two metals' barriers were calculated to differ by 0.65 eV or more, the measured difference was typically a third of that, so a ranking of metals is the calculation's, and may not hold in real contacts. The 25 electron barriers that were calculated at 0.6 eV or less, with 1.5 eV or more for holes, were 0.5 eV too low on average. About a fifth of the library was added after this comparison: most of its magnets, ordered alloys and semimetals, every crystal of over 24 atoms, and those with Pr, Nd or a noble gas. Eleven electron barriers with those metals, seven of them Cr's, were then 0.77 eV off, or 0.43 without Cr on BN, which was 2.2 eV too low. Three more were stopped unfinished.", "properties": {"electron barrier": {"bar": "missed, with an error in a change of substrate of 0.63 eV, against a bar of 0.40 and 1.31 for predicting no change", "least_change_taken_as_resolved": "0.65 eV"}, "hole barrier": {"bar": "missed, with an error in a change of substrate of 0.80 eV, against a bar of 0.40 and 1.71 for predicting no change", "least_change_taken_as_resolved": "0.8 eV"}}, "failed": {"a barrier's change between two metals on one substrate": "an error of 0.44 eV, against a bar of 0.40 and 0.38 for predicting no change", "work of separation": "an error in a change of 1.04 J/m², against a bar of 0.45 and 0.54 for predicting no change"}}, "known_limit": "Against measurements of liquid metals on crystals with a gap, this method's works of separation did worse than predicting no change. They are those of ideal, clean faces, and can be many times the measured ones, above all on diamond, SiC and nitrides.", "warnings": ["Only those faces of Sr₃SiO₅ that have small cells were tried, so it may have one of lower energy.", "Nothing tests how far the two crystals would react in time, or whether this interface could be grown. Other faces, endings or oxygen contents can give very different values."], "caution": "Some of these results are doubtful; see the notes after them.", "substrate": {"formula": "Sr3SiO5", "space_group": "P4/ncc", "lattice_lengths_A": [6.902, 6.902, 10.787], "face": "(110)", "cells_in_the_ending": 1, "outer_planes_before_relaxing": "Sr₂O₂, Sr₂ at 0.6 Å, O₄ at 1.2 Å, Sr₄Si₄O₄ at 2.4 Å (the cut goes through a plane of Sr₄O₄, and leaves it partly filled, with Sr₂O₂)", "on_the_relaxed_bare_face": "each element's outermost atom lies at a depth of 0.0 Å for O, 0.2 Å for Sr and 2.3 Å for Si", "hse06_gap_eV": 5.61, "r2scan_rvv10_gap_without_spin_orbit_coupling_eV": 4.64, "spin_orbit_coupling_included": true, "bare_ionisation_energy_eV": 4.76, "bare_electron_affinity_eV": -0.85}, "film": {"formula": "Mo5Si3", "space_group": "I4/mcm", "lattice_lengths_A": [9.634, 9.634, 4.892], "face": "(101)", "cells_in_the_ending": 1, "outer_planes_before_relaxing": "Mo, Mo at 0.7 Å, MoSi at 1.2 Å, Mo₂Si at 1.5 Å", "on_the_relaxed_bare_face": "each element's outermost atom lies at a depth of 0.0 Å for Mo and 0.6 Å for Si", "note": "The lattice lengths are the unstrained crystal's, and the bare levels the strained film's.", "bare_work_function_eV": 4.27}, "fit": "2 cells of Mo₅Si₃(101) on 1 of Sr₃SiO₅(110), with [010] along [1-10], in 105.3 Å² and 240 atoms; the film is strained by +1.3% and −0.2% in the plane and −0.3% along its normal", "values": {"electron_barrier_eV": 2.43, "hole_barrier_eV": 3.18, "work_of_separation_J_per_m2": 1.57, "shortest_distance_across_A": 1.96, "interface_dipole_eV": 2.69}, "standard_errors": {"work_of_separation_J_per_m2": 0.08, "electron_barrier_eV": 0.43, "hole_barrier_eV": 0.43, "interface_dipole_eV": 0.1, "shortest_distance_across_A": 0.07}, "definitions": {"electron_barrier_eV": "The substrate's conduction edge less the Fermi level.", "hole_barrier_eV": "The Fermi level less the substrate's valence edge.", "work_of_separation_J_per_m2": "The energy to part the interface into two relaxed slabs, with the film still strained.", "shortest_distance_across_A": "The shortest distance between an atom of the substrate and one of the film.", "interface_dipole_eV": "How far joining raises the film's levels against the substrate's, from where a common vacuum level puts them.", "standard_errors": "Rough allowances for tied endings, a field in a slab, charge in r²SCAN's bands or a semimetal's gap on the k-mesh. They aren't statistical, and leave out the method's own error."}, "search": ["the learned potential PET-MAD, with D3's dispersion, relaxed 126 placings of 6 pairs of endings, and has a work of separation of 1.63 J/m² for this one", "Sr₃SiO₅ ends, before relaxing and in one cell of its face, in Sr₂O₂, Sr₂ at 0.6 Å, O₄ at 1.2 Å, Sr₄Si₄O₄ at 2.4 Å (the cut goes through a plane of Sr₄O₄, and leaves it partly filled, with Sr₂O₂)", "Mo₅Si₃ ends, before relaxing and in one cell of its face, in Mo, Mo at 0.7 Å, MoSi at 1.2 Å, Mo₂Si at 1.5 Å"], "other_endings": ["in the same DFT with Sr₃SiO₅ ending in Sr, Sr₂O₂ at 0.6 Å, Sr at 1.3 Å, O₄ at 1.8 Å (the cut goes through a plane of Sr₂, and leaves it partly filled, with Sr) and Mo₅Si₃ ending in Mo, MoSi at 0.5 Å, Mo₂Si at 0.8 Å, Si at 1.1 Å, which ranks 0.04 J/m² behind: electron barrier 3.29 eV, hole barrier 2.32 eV, dipole +2.88 eV and work of separation 1.40 J/m², with a bare ionisation energy of 3.95 eV for Sr₃SiO₅, a bare work function of 4.51 eV for Mo₅Si₃ and Mo–O nearest across (its joined cell's furthest atom, of O, moved 1.61 Å; less sure, for states deep in a bare slab's gap and a rearranged joined cell)", "in the same DFT with Mo₅Si₃ ending in Mo, MoSi at 0.5 Å, Mo₂Si at 0.8 Å, Si at 1.1 Å, which ranks 0.09 J/m² behind: electron barrier 3.16 eV, hole barrier 2.45 eV, dipole +2.19 eV and work of separation 1.34 J/m², with a bare work function of 4.51 eV for Mo₅Si₃ and Si–O nearest across (its joined cell's furthest atom, of O, moved 0.51 Å)", "another pair of endings ties with the first, in this ranking or in the potential's alone, so its values could have come first"], "bonding": "shortest distance across 1.96 Å (Mo–O, the film's atom first); contacts within 1.17 times their covalent radii and 0.7 Å of both atoms' shortest: Mo–O 4.7 per nm² at 1.96–2.37 Å, Mo–Sr 5.7 per nm² at 3.13–3.73 Å, Si–Sr 3.8 per nm² at 3.15–3.47 Å", "structure": {"cell_A": [[9.762, 0.0, 0.0], [0.0, 10.787, 0.0], [0.0, 0.0, 46.08]], "symbols": "Sr Sr O O Sr Sr O O O O O O O O Sr Sr Sr Sr Si Si Si Si O O O O O O O O Sr Sr Sr Sr Sr Sr O O O O Sr Sr O O O O O O O O Sr Sr Sr Sr Si Si Si Si O O O O O O O O Sr Sr Sr Sr Sr Sr O O O O Sr Sr O O O O O O O O Sr Sr Sr Sr Si Si Si Si O O O O O O O O Sr Sr Sr Sr Sr Sr O O O O Sr Sr O O O O O O O O Sr Sr Sr Sr Si Si Si Si O O O O O O O O Sr Sr Sr Sr O O Si Mo Mo Si Mo Si Mo Mo Si Mo Mo Si Mo Si Mo Mo Si Mo Mo Si Mo Si Mo Mo Si Mo Mo Si Mo Si Mo Mo Si Mo Mo Si Mo Si Mo Mo Si Mo Mo Si Mo Si Mo Mo Si Mo Mo Si Mo Si Mo Mo Si Mo Mo Si Mo Si Mo Mo Si Mo Mo Si Mo Si Mo Mo Si Mo Mo Si Mo Si Mo Mo Si Mo Mo Si Mo Si Mo Mo Si Mo Mo Si Mo Si Mo Mo", "substrate_atoms": 144, "positions_from_the_learned_potential_A": [[7.37, 10.73, 6.84], [7.28, 5.26, 6.85], [6.82, 2.92, 6.67], [7.82, 8.4, 6.66], [4.75, 2.41, 7.17], [0.11, 7.84, 7.17], [9.66, 4.8, 7.5], [5.17, 6.29, 7.68], [4.97, 10.26, 7.48], [9.49, 0.91, 7.69], [3.81, 4.11, 8.7], [8.55, 6.54, 9.06], [6.09, 1.14, 9.11], [1.08, 9.51, 8.72], [1.77, 2.73, 9.05], [3.11, 8.11, 9.05], [7.97, 2.67, 8.91], [6.67, 8.08, 8.88], [4.85, 0.07, 8.97], [9.75, 10.72, 8.95], [0.02, 5.46, 8.97], [4.9, 5.32, 8.94], [1.35, 6.38, 9.19], [6.3, 4.52, 9.29], [8.35, 9.92, 9.3], [3.52, 1.0, 9.21], [4.49, 6.31, 10.19], [9.68, 4.29, 10.1], [0.39, 0.93, 10.2], [4.95, 9.66, 10.08], [9.72, 8.13, 10.76], [4.92, 2.74, 10.77], [2.45, 0.07, 11.42], [7.27, 10.76, 11.39], [7.37, 5.36, 11.39], [2.43, 5.47, 11.42], [2.43, 2.98, 11.39], [7.24, 7.84, 11.43], [7.4, 2.45, 11.44], [2.45, 8.37, 11.39], [0.0, 2.7, 12.03], [4.88, 8.09, 12.03], [5.13, 4.4, 12.56], [0.25, 6.39, 12.56], [9.51, 9.79, 12.56], [4.63, 0.99, 12.56], [8.49, 4.4, 13.59], [3.61, 6.39, 13.59], [1.27, 0.99, 13.59], [6.15, 9.79, 13.59], [6.69, 2.7, 13.84], [7.95, 8.09, 13.84], [3.07, 2.7, 13.84], [1.81, 8.09, 13.84], [0.0, 0.0, 13.84], [4.88, 0.0, 13.84], [4.88, 5.39, 13.84], [0.0, 5.39, 13.84], [6.15, 6.39, 14.09], [1.27, 4.4, 14.09], [3.61, 9.79, 14.09], [8.49, 0.99, 14.09], [9.51, 6.39, 15.11], [4.63, 4.4, 15.11], [5.13, 0.99, 15.11], [0.25, 9.79, 15.11], [4.88, 8.09, 15.65], [0.0, 2.7, 15.65], [7.32, 0.08, 16.28], [2.44, 10.71, 16.28], [2.44, 5.32, 16.28], [7.32, 5.47, 16.28], [7.32, 2.98, 16.28], [2.44, 7.81, 16.28], [2.44, 2.42, 16.28], [7.32, 8.37, 16.28], [4.88, 2.7, 16.91], [0.0, 8.09, 16.91], [0.25, 4.4, 17.45], [5.13, 6.39, 17.45], [4.63, 9.79, 17.45], [9.51, 0.99, 17.45], [3.61, 4.4, 18.47], [8.49, 6.39, 18.47], [6.15, 0.99, 18.47], [1.27, 9.79, 18.47], [1.81, 2.7, 18.72], [3.07, 8.09, 18.72], [7.95, 2.7, 18.72], [6.69, 8.09, 18.72], [4.88, 0.0, 18.72], [0.0, 0.0, 18.72], [0.0, 5.39, 18.72], [4.88, 5.39, 18.72], [1.27, 6.39, 18.97], [6.15, 4.4, 18.97], [8.49, 9.79, 18.97], [3.61, 0.99, 18.97], [4.63, 6.39, 19.99], [9.51, 4.4, 19.99], [0.25, 0.99, 19.99], [5.13, 9.79, 19.99], [9.74, 8.11, 20.54], [4.92, 2.67, 20.46], [2.45, 0.04, 21.08], [7.28, 10.68, 21.16], [7.35, 5.38, 21.16], [2.44, 5.39, 21.14], [2.53, 2.87, 21.14], [7.32, 7.84, 21.17], [7.29, 2.38, 21.17], [2.42, 8.39, 21.27], [9.73, 2.65, 21.79], [4.92, 8.06, 21.79], [5.19, 4.43, 22.12], [0.09, 6.51, 22.46], [9.31, 9.83, 22.27], [4.74, 0.91, 22.58], [8.45, 4.44, 23.47], [3.58, 6.27, 23.32], [1.36, 0.79, 23.23], [6.14, 9.63, 23.56], [6.56, 2.65, 23.49], [8.03, 8.05, 23.68], [3.01, 2.54, 23.46], [1.81, 8.03, 23.67], [9.71, 0.0, 23.53], [4.96, 10.7, 23.87], [4.94, 5.34, 23.44], [0.05, 5.35, 23.61], [6.11, 6.46, 23.64], [1.26, 4.26, 23.43], [3.65, 9.77, 24.2], [8.61, 1.2, 23.74], [0.28, 6.12, 25.04], [4.74, 4.22, 24.6], [5.25, 0.97, 25.12], [0.19, 9.72, 24.73], [4.88, 7.88, 25.32], [9.16, 2.98, 25.41], [2.07, 0.05, 25.85], [2.62, 4.86, 25.55], [2.75, 7.14, 26.13], [1.69, 2.52, 25.92], [5.33, 10.32, 39.42], [2.94, 4.38, 39.1], [3.66, 1.39, 39.17], [3.65, 6.82, 39.28], [3.03, 9.33, 38.89], [0.46, 8.89, 38.87], [5.76, 8.05, 38.36], [1.43, 6.74, 37.86], [6.85, 5.93, 37.46], [4.36, 5.42, 37.15], [3.68, 2.47, 37.07], [3.61, 7.85, 37.02], [4.37, 10.37, 36.88], [1.97, 4.52, 36.69], [1.44, 9.12, 36.31], [5.82, 7.81, 35.66], [0.4, 7.02, 35.23], [2.87, 6.51, 34.99], [3.63, 3.6, 34.87], [3.62, 8.99, 34.87], [2.88, 0.7, 34.79], [5.28, 5.6, 34.52], [5.81, 10.21, 34.14], [1.43, 8.89, 33.47], [6.84, 8.1, 33.08], [4.36, 7.62, 32.82], [3.62, 4.71, 32.71], [3.62, 10.1, 32.71], [9.24, 7.18, 32.61], [1.98, 6.69, 32.37], [6.3, 5.9, 31.96], [5.8, 9.99, 31.33], [0.38, 9.21, 30.91], [2.88, 8.72, 30.73], [3.59, 5.83, 30.48], [3.64, 0.42, 30.57], [7.76, 8.28, 30.43], [5.22, 7.76, 30.27], [0.92, 6.99, 29.83], [6.31, 5.65, 29.15], [2.06, 4.96, 28.66], [4.52, 9.83, 28.61], [3.58, 7.06, 28.25], [3.63, 1.46, 28.34], [4.42, 3.82, 28.44], [2.01, 8.95, 28.34], [6.36, 8.14, 28.06], [0.99, 6.97, 27.22], [0.44, 4.93, 39.42], [7.82, 9.77, 39.1], [8.54, 6.78, 39.17], [8.53, 1.43, 39.28], [7.91, 3.94, 38.89], [5.34, 3.49, 38.87], [0.88, 2.66, 38.36], [6.31, 1.35, 37.86], [1.97, 0.53, 37.46], [9.24, 0.02, 37.15], [8.56, 7.87, 37.07], [8.49, 2.46, 37.02], [9.25, 4.98, 36.88], [6.85, 9.92, 36.69], [6.32, 3.73, 36.31], [0.94, 2.42, 35.66], [5.29, 1.62, 35.23], [7.75, 1.12, 34.99], [8.51, 9.0, 34.87], [8.5, 3.59, 34.87], [7.76, 6.09, 34.79], [0.4, 0.21, 34.52], [0.93, 4.81, 34.14], [6.31, 3.5, 33.47], [1.96, 2.71, 33.08], [9.24, 2.23, 32.82], [8.5, 10.1, 32.71], [8.5, 4.71, 32.71], [4.37, 1.79, 32.61], [6.87, 1.3, 32.36], [1.42, 0.51, 31.98], [0.93, 4.61, 31.3], [5.26, 3.81, 30.92], [7.75, 3.31, 30.67], [8.47, 0.42, 30.47], [8.48, 5.83, 30.54], [2.9, 2.89, 30.46], [0.36, 2.4, 30.31], [5.86, 1.58, 29.84], [1.43, 0.37, 29.22], [7.0, 10.45, 28.42], [9.32, 4.39, 28.64], [8.57, 1.6, 28.32], [8.42, 6.76, 28.15], [9.21, 9.18, 28.39], [6.91, 3.45, 27.99], [1.44, 2.68, 27.86], [5.75, 1.39, 27.13]], "relaxed_positions_A": [[7.37, 10.73, 6.84], [7.28, 5.26, 6.85], [6.82, 2.92, 6.67], [7.82, 8.4, 6.66], [4.75, 2.41, 7.17], [0.11, 7.84, 7.17], [9.66, 4.8, 7.5], [5.17, 6.29, 7.68], [4.97, 10.26, 7.48], [9.49, 0.91, 7.69], [3.81, 4.11, 8.7], [8.55, 6.54, 9.06], [6.09, 1.14, 9.11], [1.08, 9.51, 8.72], [1.77, 2.73, 9.05], [3.11, 8.11, 9.05], [7.97, 2.67, 8.91], [6.67, 8.08, 8.88], [4.85, 0.07, 8.97], [9.75, 10.72, 8.95], [0.02, 5.46, 8.97], [4.9, 5.32, 8.94], [1.35, 6.38, 9.19], [6.3, 4.52, 9.29], [8.35, 9.92, 9.3], [3.52, 1.0, 9.21], [4.49, 6.31, 10.19], [9.68, 4.29, 10.1], [0.39, 0.93, 10.2], [4.95, 9.66, 10.08], [9.72, 8.13, 10.76], [4.92, 2.74, 10.77], [2.45, 0.07, 11.42], [7.27, 10.76, 11.39], [7.37, 5.36, 11.39], [2.43, 5.47, 11.42], [2.43, 2.98, 11.39], [7.24, 7.84, 11.43], [7.4, 2.45, 11.44], [2.45, 8.37, 11.39], [0.0, 2.7, 12.03], [4.88, 8.09, 12.03], [5.13, 4.4, 12.56], [0.25, 6.39, 12.56], [9.51, 9.79, 12.56], [4.63, 0.99, 12.56], [8.49, 4.4, 13.59], [3.61, 6.39, 13.59], [1.27, 0.99, 13.59], [6.15, 9.79, 13.59], [6.69, 2.7, 13.84], [7.95, 8.09, 13.84], [3.07, 2.7, 13.84], [1.81, 8.09, 13.84], [0.0, 0.0, 13.84], [4.88, 0.0, 13.84], [4.88, 5.39, 13.84], [0.0, 5.39, 13.84], [6.15, 6.39, 14.09], [1.27, 4.4, 14.09], [3.61, 9.79, 14.09], [8.49, 0.99, 14.09], [9.51, 6.39, 15.11], [4.63, 4.4, 15.11], [5.13, 0.99, 15.11], [0.25, 9.79, 15.11], [4.88, 8.09, 15.65], [0.0, 2.7, 15.65], [7.32, 0.08, 16.28], [2.44, 10.71, 16.28], [2.44, 5.32, 16.28], [7.32, 5.47, 16.28], [7.32, 2.98, 16.28], [2.44, 7.81, 16.28], [2.44, 2.42, 16.28], [7.32, 8.37, 16.28], [4.88, 2.7, 16.91], [0.0, 8.09, 16.91], [0.25, 4.4, 17.45], [5.13, 6.39, 17.45], [4.63, 9.79, 17.45], [9.51, 0.99, 17.45], [3.61, 4.4, 18.47], [8.49, 6.39, 18.47], [6.15, 0.99, 18.47], [1.27, 9.79, 18.47], [1.81, 2.7, 18.72], [3.07, 8.09, 18.72], [7.95, 2.7, 18.72], [6.69, 8.09, 18.72], [4.88, 0.0, 18.72], [0.0, 0.0, 18.72], [0.0, 5.39, 18.72], [4.88, 5.39, 18.72], [1.27, 6.39, 18.97], [6.15, 4.4, 18.97], [8.49, 9.79, 18.97], [3.61, 0.99, 18.97], [4.63, 6.39, 19.99], [9.51, 4.4, 19.99], [0.25, 0.99, 19.99], [5.13, 9.79, 19.99], [9.75, 8.11, 20.55], [4.93, 2.66, 20.46], [2.46, 0.04, 21.08], [7.3, 10.66, 21.2], [7.36, 5.4, 21.18], [2.45, 5.4, 21.15], [2.53, 2.87, 21.12], [7.33, 7.87, 21.15], [7.3, 2.39, 21.16], [2.43, 8.37, 21.23], [9.74, 2.65, 21.8], [4.92, 8.07, 21.81], [5.21, 4.44, 22.09], [0.09, 6.51, 22.45], [9.36, 9.81, 22.28], [4.74, 0.9, 22.53], [8.48, 4.43, 23.46], [3.6, 6.28, 23.31], [1.39, 0.8, 23.22], [6.19, 9.67, 23.53], [6.57, 2.64, 23.49], [8.05, 8.07, 23.71], [3.04, 2.55, 23.45], [1.82, 8.03, 23.66], [9.75, 0.0, 23.53], [4.96, 10.7, 23.84], [4.96, 5.35, 23.42], [0.07, 5.35, 23.61], [6.13, 6.47, 23.6], [1.29, 4.29, 23.41], [3.68, 9.71, 24.13], [8.63, 1.19, 23.71], [0.31, 6.15, 25.02], [4.77, 4.22, 24.57], [5.16, 0.99, 25.08], [0.24, 9.74, 24.75], [4.89, 7.86, 25.35], [9.14, 2.97, 25.41], [2.16, 0.06, 25.83], [2.67, 4.83, 25.55], [2.71, 7.13, 26.11], [1.65, 2.52, 25.9], [5.25, 10.31, 39.44], [2.86, 4.36, 39.12], [3.58, 1.37, 39.19], [3.57, 6.81, 39.3], [2.95, 9.32, 38.91], [0.39, 8.87, 38.89], [5.68, 8.04, 38.38], [1.36, 6.73, 37.87], [6.77, 5.91, 37.48], [4.28, 5.4, 37.17], [3.6, 2.46, 37.09], [3.53, 7.84, 37.04], [4.29, 10.36, 36.9], [1.9, 4.51, 36.71], [1.37, 9.11, 36.33], [5.75, 7.8, 35.68], [0.33, 7.0, 35.24], [2.8, 6.5, 35.01], [3.55, 3.59, 34.89], [3.54, 8.97, 34.89], [2.8, 0.68, 34.8], [5.21, 5.59, 34.54], [5.73, 10.19, 34.16], [1.36, 8.88, 33.49], [6.77, 8.09, 33.1], [4.29, 7.61, 32.84], [3.55, 4.69, 32.73], [3.54, 10.09, 32.73], [9.19, 7.17, 32.63], [1.92, 6.67, 32.37], [6.22, 5.89, 32.0], [5.76, 9.94, 31.31], [0.26, 9.25, 30.88], [2.75, 8.72, 30.74], [3.5, 5.81, 30.48], [3.56, 0.4, 30.56], [7.67, 8.24, 30.45], [5.09, 7.74, 30.28], [0.83, 7.0, 29.86], [6.24, 5.68, 29.15], [1.99, 4.99, 28.64], [4.4, 9.81, 28.63], [3.43, 7.1, 28.22], [3.55, 1.46, 28.33], [4.35, 3.87, 28.47], [1.87, 8.96, 28.34], [6.3, 8.14, 28.13], [0.94, 6.92, 27.17], [0.37, 4.92, 39.44], [7.74, 9.76, 39.12], [8.46, 6.77, 39.19], [8.45, 1.41, 39.3], [7.83, 3.92, 38.91], [5.27, 3.48, 38.89], [0.8, 2.65, 38.38], [6.24, 1.33, 37.87], [1.89, 0.52, 37.48], [9.16, 0.01, 37.17], [8.48, 7.85, 37.09], [8.42, 2.44, 37.04], [9.17, 4.96, 36.9], [6.78, 9.9, 36.71], [6.25, 3.72, 36.33], [0.86, 2.4, 35.68], [5.21, 1.61, 35.24], [7.68, 1.1, 35.01], [8.43, 8.99, 34.89], [8.42, 3.58, 34.89], [7.68, 6.08, 34.8], [0.33, 0.19, 34.54], [0.85, 4.8, 34.16], [6.24, 3.48, 33.49], [1.88, 2.7, 33.1], [9.17, 2.22, 32.84], [8.43, 10.09, 32.73], [8.42, 4.69, 32.73], [4.31, 1.77, 32.62], [6.8, 1.27, 32.37], [1.34, 0.5, 32.02], [0.85, 4.58, 31.34], [5.16, 3.83, 30.93], [7.62, 3.32, 30.72], [8.38, 0.42, 30.45], [8.4, 5.8, 30.54], [2.79, 2.84, 30.47], [0.25, 2.41, 30.29], [5.77, 1.6, 29.88], [1.33, 0.4, 29.22], [6.88, 10.5, 28.37], [9.27, 4.43, 28.63], [8.5, 1.65, 28.31], [8.35, 6.74, 28.07], [9.09, 9.18, 28.36], [6.86, 3.49, 27.98], [1.39, 2.68, 27.83], [5.66, 1.45, 27.1]], "largest_force_eV_per_A": 0.018}, "notes_on_the_results": {"warnings": ["Sr₃SiO₅'s bare levels, and so the dipole, are those of its partly filled plane, and may be far from a real surface's. So may the line-up, where the crystals hardly bond."]}, "run_times": ["structure search with the learned potential PET-MAD and D3 (240 atoms): 1,152 s on 16 vCPUs (Intel Xeon).", "r²SCAN+rVV10 potentials and edges of a bulk crystal in our DFT code (36 atoms): 10 s on 16 vCPUs (AMD EPYC).", "HSE06 band edges of a bulk crystal in our DFT code (36 atoms): 8 s on 60 vCPUs (AMD EPYC).", "r²SCAN+rVV10 relaxation of a slab in our DFT code, 7 runs (96 to 240 atoms): 86 to 1,775 s each on 16 vCPUs (AMD EPYC).", "r²SCAN+rVV10 single point of a slab in our DFT code, 3 runs (240 atoms): 463 to 834 s each on 60 vCPUs (AMD EPYC, Intel Xeon).", "r²SCAN+rVV10 single point of a slab in our DFT code, 4 runs (96 to 144 atoms): 138 to 315 s each on 16 vCPUs (AMD EPYC)."]}